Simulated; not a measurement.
{"material": "amorphous Al₅₂La₂₉Ta₁₀Si₉ oxide", "family": "silicate, aluminate and oxynitride glasses", "design": {"Al": 52, "Mg": 0, "Sr": 0, "La": 29, "Y": 0, "Sc": 0, "Ta": 10, "Ti": 0, "nitrogen": 0}, "nominal_atomic_percent": {"Al": 19.66, "La": 10.96, "Ta": 3.78, "Si": 3.4, "O": 62.19}, "method": "One small cell of this glass, which a learned potential quenched from the melt. r²SCAN in the DFT code relaxed the atoms without spin, in a cell whose volume the potential had set, and HSE06 was run on the result. A gap lies between a cell's highest filled and lowest empty levels at Γ, so tail and defect states count. The formation energy is from the elements' crystals and O₂ and N₂ molecules, with no correction. The quench is many orders of magnitude faster than any real melt's, and the glass has no hydrogen or pores, so a deposited film may be denser or lighter. This composition may crystallise or unmix when it is really melted.", "check_against_measurements": "None of these values has been checked against measurements.", "atoms_in_the_cell": {"Al": 16, "La": 9, "O": 51, "Si": 3, "Ta": 3}, "shows_crystalline_order": false, "formation_energy_ev_per_atom": -3.298, "r2scan_gap_ev": 4.359, "hse06_gap_ev": 5.451, "relaxation": {"converged": true, "steps": 6, "energy_change_ev": -0.141, "largest_force_left_ev_per_angstrom": 0.059}, "structure_from_the_learned_potential": {"cubic_cell_side_angstrom": 10.38, "positions_angstrom": {"Al": [[10.282, 4.253, 5.361], [5.152, 4.737, 8.282], [8.806, 9.13, 4.677], [0.684, 9.134, 9.837], [4.343, 6.567, 0.412], [9.554, 4.03, 10.372], [0.735, 1.182, 4.955], [6.332, 0.887, 5.157], [3.641, 1.452, 3.43], [9.464, 6.387, 2.783], [2.549, 6.646, 2.691], [0.661, 0.988, 7.808], [3.144, 0.739, 0.493], [2.249, 3.318, 9.683], [4.898, 9.315, 9.136], [0.95, 6.084, 0.493]], "La": [[7.501, 7.334, 0.081], [5.423, 2.709, 0.703], [0.781, 9.419, 2.562], [8.53, 2.923, 3.062], [5.32, 9.016, 2.78], [6.276, 7.617, 6.653], [2.994, 9.154, 5.572], [10.348, 7.476, 7.251], [3.939, 1.712, 7.478]], "O": [[6.731, 5.189, 7.334], [2.768, 6.056, 0.971], [0.825, 6.724, 2.234], [4.316, 3.665, 5.787], [1.714, 1.876, 8.856], [4.475, 8.267, 0.108], [9.326, 5.025, 6.61], [3.009, 2.514, 0.675], [9.714, 5.008, 3.871], [9.453, 5.585, 0.926], [10.366, 9.966, 4.986], [3.58, 3.839, 8.645], [1.757, 1.057, 6.395], [9.582, 9.442, 0.361], [0.908, 4.419, 10.049], [6.466, 8.581, 8.754], [5.167, 6.529, 2.031], [2.86, 8.319, 3.145], [9.422, 8.08, 3.407], [4.581, 0.714, 4.791], [6.694, 4.261, 1.88], [4.42, 3.023, 3.232], [1.855, 9.97, 0.433], [7.511, 0.953, 9.708], [6.009, 3.044, 8.555], [1.504, 4.351, 6.084], [7.294, 10.027, 4.438], [4.459, 0.607, 9.676], [6.904, 1.456, 1.955], [6.569, 1.028, 6.9], [10.076, 2.571, 4.91], [7.164, 9.265, 1.318], [2.013, 7.059, 6.143], [5.931, 5.095, 4.207], [4.975, 8.218, 4.945], [0.551, 9.651, 8.185], [9.413, 0.658, 2.615], [8.529, 3.869, 8.872], [9.144, 2.568, 0.813], [4.144, 9.493, 7.529], [4.331, 5.942, 7.138], [7.63, 6.542, 2.633], [5.422, 5.595, 9.827], [9.39, 1.604, 7.623], [6.588, 2.597, 4.702], [1.966, 1.036, 3.703], [8.506, 8.11, 6.078], [3.074, 5.618, 3.999], [4.074, 0.54, 2.001], [0.797, 7.391, 9.693], [8.62, 6.481, 8.585]], "Si": [[6.343, 5.597, 2.697], [8.258, 5.111, 7.806], [5.3, 3.6, 4.484]], "Ta": [[7.624, 1.944, 8.188], [8.286, 0.399, 1.086], [3.008, 5.412, 5.847]]}}, "structure_relaxed_by_dft": {"cubic_cell_side_angstrom": 10.38, "positions_angstrom": {"Al": [[10.302, 4.24, 5.363], [5.143, 4.754, 8.263], [8.809, 9.15, 4.686], [0.69, 9.129, 9.827], [4.358, 6.593, 0.404], [9.54, 4.019, 10.377], [0.757, 1.186, 4.961], [6.336, 0.898, 5.155], [3.651, 1.441, 3.422], [9.467, 6.396, 2.816], [2.552, 6.635, 2.675], [0.654, 0.987, 7.813], [3.133, 0.723, 0.498], [2.234, 3.301, 9.708], [4.919, 9.332, 9.156], [0.931, 6.079, 0.49]], "La": [[7.526, 7.384, 0.075], [5.417, 2.717, 0.682], [0.8, 9.41, 2.576], [8.534, 2.936, 3.057], [5.317, 8.994, 2.804], [6.272, 7.628, 6.694], [3.023, 9.135, 5.599], [10.325, 7.49, 7.244], [3.909, 1.737, 7.482]], "O": [[6.727, 5.161, 7.304], [2.779, 6.059, 0.949], [0.819, 6.727, 2.217], [4.315, 3.67, 5.778], [1.719, 1.862, 8.864], [4.501, 8.3, 0.148], [9.335, 4.992, 6.618], [2.991, 2.492, 0.698], [9.736, 5.004, 3.883], [9.44, 5.572, 0.922], [10.373, 9.977, 4.979], [3.581, 3.834, 8.697], [1.756, 1.061, 6.41], [9.565, 9.472, 0.311], [0.895, 4.413, 10.045], [6.501, 8.623, 8.795], [5.185, 6.527, 2.018], [2.867, 8.3, 3.146], [9.439, 8.089, 3.427], [4.594, 0.686, 4.777], [6.723, 4.27, 1.837], [4.438, 3.008, 3.227], [1.85, 9.952, 0.44], [7.428, 0.982, 9.698], [5.982, 3.056, 8.549], [1.523, 4.32, 6.113], [7.293, 10.04, 4.443], [4.44, 0.619, 9.662], [6.906, 1.478, 1.945], [6.564, 1.025, 6.911], [10.085, 2.566, 4.896], [7.191, 9.286, 1.368], [1.977, 7.039, 6.093], [5.926, 5.083, 4.173], [4.973, 8.174, 4.95], [0.585, 9.64, 8.166], [9.383, 0.659, 2.597], [8.493, 3.868, 8.876], [9.178, 2.536, 0.8], [4.192, 9.436, 7.532], [4.297, 5.947, 7.133], [7.636, 6.554, 2.661], [5.435, 5.653, 9.786], [9.375, 1.598, 7.663], [6.599, 2.61, 4.711], [1.986, 1.006, 3.716], [8.499, 8.132, 6.086], [3.059, 5.594, 3.983], [4.082, 0.514, 1.998], [0.777, 7.383, 9.686], [8.591, 6.495, 8.548]], "Si": [[6.356, 5.592, 2.677], [8.251, 5.107, 7.798], [5.299, 3.598, 4.483]], "Ta": [[7.596, 1.962, 8.192], [8.283, 0.428, 1.096], [2.981, 5.425, 5.831]]}}, "run_times": ["a learned potential's quench at 7 K/ps in LAMMPS, 4 melts to a run, 4 runs (399 to 402 atoms): 2,458 to 2,512 s each on 4 vCPUs (Intel Xeon).", "a learned potential's quench of 6 small cells in LAMMPS (82 atoms): 144 s on 4 vCPUs (Intel Xeon).", "r²SCAN relaxation, 6 runs (79 to 82 atoms): 30 to 78 s each on 16 vCPUs (AMD EPYC, Intel Xeon).", "r²SCAN single point, 6 runs (79 to 82 atoms): 7 to 22 s each on 16 vCPUs (AMD EPYC, Intel Xeon).", "HSE06 single point, 6 runs (79 to 82 atoms): 14 to 25 s each on 16 vCPUs (AMD EPYC, Intel Xeon)."]}